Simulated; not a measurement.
{"formula": "La5CoSi2", "space_group": "Pbam", "property": "Bader charges", "method": {"name": "r²SCAN, with Bader's analysis of the density", "program": "our DFT code", "known_error": "In our tests on over 100 crystals, our DFT code's and VASP's mean charges of an element differed by 0.01 e in the median, and by about 0.3 e at most, in perchlorates, where our DFT code's match a calculation with all the electrons."}, "notes": ["Sites are numbered by element in the order of the structure's list, and are given only where an element's atoms differ by 0.05 e or more.", "A Bader charge is not an oxidation state: in a salt it's usually smaller, and in an alloy it also counts how the atoms share the space.", "Our own script averages the atoms' charges, and gives any maximum of the density on a bond between two like atoms of a non-metal or metalloid to those atoms.", "Electrons between the atoms, as in an electride, count as an atom's unless the density has a maximum there."], "values": {"mean_charges_e": {"La": 1.1, "Co": -1.69, "Si": -1.9}, "charges_of_unlike_sites_e": {"La1": 1.0, "La2": 1.15, "La3": 1.1}, "mean_basin_volumes_Å3": {"La": 25.9, "Co": 26.4, "Si": 34.5}}, "structure": {"cell": {"a": 8.042, "b": 11.949, "c": 4.676}, "sites": [["La", "2a", 0, 0, 0], ["La", "4g", 0.124, 0.3044, 0], ["La", "4h", 0.1999, 0.5712, 0.5], ["Co", "2c", 0, 0.5, 0], ["Si", "4h", 0.0861, 0.8314, 0.5]], "relaxed_in": "r²SCAN", "starting_structure": "a guess, made by putting other elements into another crystal's structure, and relaxing or resizing it with learned potentials"}, "ground_state": {"method": "r²SCAN", "program": "our DFT code", "energy_above_hull_meV_per_atom": 0, "magnetic_order": "none"}, "run_times": {"this_property": ["Our DFT code, r²SCAN single point with Bader charges (16 atoms, 192 k-points): 25 s on 16 vCPUs (AMD EPYC)."]}}